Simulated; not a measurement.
{"series": "N replaced by 3 F (1/4 for each (1×1) cell), on bare (100) faces of the class: metallic nitride", "what_changes": "the material, and with it the slab's cell and thickness", "about": "These values are gathered from the members' own records, and the series may have further members that aren't given here. A pair of members is compared in the methods that have both. The methods disagree on it if two put it in opposite orders, each by more than any stated margin, and it's otherwise too close to tell if one is within that margin. Signs are counted likewise. A percentage is null where the mean size is within the margin. Agreement between methods doesn't show that they're right.", "quantities": [{"quantity": "the mean energy of N(surface) + 3 HF(g) → 3 F(surface) + NH₃(g), in eV", "methods_and_checks": [{"for": ["bare HfN(100), at 2.5 per nm²", "bare NbN(100), at 2.6 per nm²", "bare TiN(100), at 2.8 per nm²", "bare VN(100), at 3.0 per nm²", "bare ZrN(100), at 2.4 per nm²"], "about": "r²SCAN+rVV10, on the lowest structures that a search on learned potentials and DFT's relaxations found. A mean or a change counts from the starting surface. RPBE and rev-vdW-DF2 are single points on the r²SCAN+rVV10 structures and lattice, and of those only rev-vdW-DF2 has dispersion. The cell keeps the untreated lattice, so a modified layer can be strained. Energies have no zero-point, thermal or spin–orbit terms, and none is a barrier. These values haven't been checked against measurements."}, {"for": ["bare cubic TaN(100), at 2.6 per nm²"], "about": "r²SCAN+rVV10, on the lowest structures that a search on learned potentials and DFT's relaxations found. A mean or a change counts from the starting surface. RPBE and rev-vdW-DF2 are single points on the r²SCAN+rVV10 structures and lattice, and of those only rev-vdW-DF2 has dispersion. The cell keeps the untreated lattice, so a modified layer can be strained. Energies have no zero-point, thermal or spin–orbit terms, and none is a barrier. These values haven't been checked against measurements. "}], "members": [{"member": "bare HfN(100), at 2.5 per nm²", "note": "The added atoms lie on the surface, and break none of its back bonds. Its own record lists a doubt.", "r²SCAN+rVV10": -5.25, "RPBE": -4.21, "rev-vdW-DF2": -4.45}, {"member": "bare NbN(100), at 2.6 per nm²", "note": "The added atoms lie on the surface, and break none of its back bonds. Its own record lists a doubt.", "r²SCAN+rVV10": -4.2, "RPBE": -3.36, "rev-vdW-DF2": -3.47}, {"member": "bare TiN(100), at 2.8 per nm²", "note": "Back bonds broken in the cell, besides those of the atoms that were exchanged: 3. Added atoms that lie beneath a neighbour: 0. Atoms other than H, N, O, S and halogens that lie over 1.2 Å from the starting places that they best match: 1 Ti (up to 5.1 Å; 1 lifted by over 1.5 Å, and at most 2.0). New bonds among the surface's own atoms: 1 Ti–N.", "r²SCAN+rVV10": -3.48, "RPBE": -2.52, "rev-vdW-DF2": -2.95}, {"member": "bare VN(100), at 3.0 per nm²", "note": "Back bonds broken in the cell, besides those of the atoms that were exchanged: 3. Added atoms that lie beneath a neighbour: 0. Atoms other than H, N, O, S and halogens that lie over 1.2 Å from the starting places that they best match: 1 V (up to 5.0 Å; 1 lifted by over 1.5 Å, and at most 2.2). New bonds among the surface's own atoms: 1 V–N. Its own record lists a doubt.", "r²SCAN+rVV10": -3.21, "RPBE": -1.66, "rev-vdW-DF2": -1.99}, {"member": "bare ZrN(100), at 2.4 per nm²", "note": "The added atoms lie on the surface, and break none of its back bonds.", "r²SCAN+rVV10": -4.72, "RPBE": -3.74, "rev-vdW-DF2": -4.03}, {"member": "bare cubic TaN(100), at 2.6 per nm²", "note": "The added atoms lie on the surface, and break none of its back bonds. Its own record lists a doubt.", "r²SCAN+rVV10": -4.78, "RPBE": -3.65, "rev-vdW-DF2": -4.02}], "agreement": {"margin": 0.03, "all methods": {"on_each_member's_sign": {"agree": 6, "disagree": 0}, "on_each_pair's_order": {"agree": 14, "disagree": 1}}, "RPBE against r²SCAN+rVV10": {"on_each_member's_sign": {"agree": 6, "disagree": 0}, "on_each_pair's_order": {"agree": 14, "disagree": 1}, "mean_difference": 1.08, "mean_absolute_difference_as_percent_of_the_mean_size": 25.4, "mean_absolute_difference_in_changes_between_members_as_percent_of_their_mean_size": 28.2}, "rev-vdW-DF2 against r²SCAN+rVV10": {"on_each_member's_sign": {"agree": 6, "disagree": 0}, "on_each_pair's_order": {"agree": 14, "disagree": 0, "too_close_to_tell": 1}, "mean_difference": 0.788, "mean_absolute_difference_as_percent_of_the_mean_size": 18.4, "mean_absolute_difference_in_changes_between_members_as_percent_of_their_mean_size": 26.1}}}, {"quantity": "the change of the work function, in eV", "methods_and_checks": [{"for": ["bare HfN(100), at 2.5 per nm²", "bare NbN(100), at 2.6 per nm²", "bare ZrN(100), at 2.4 per nm²"], "about": "r²SCAN+rVV10, on the lowest structures that a search on learned potentials and DFT's relaxations found. A mean or a change counts from the starting surface. RPBE and rev-vdW-DF2 are single points on the r²SCAN+rVV10 structures and lattice, and of those only rev-vdW-DF2 has dispersion. The cell keeps the untreated lattice, so a modified layer can be strained. Energies have no zero-point, thermal or spin–orbit terms, and none is a barrier. These values haven't been checked against measurements."}, {"for": ["bare TiN(100), at 2.8 per nm²", "bare VN(100), at 3.0 per nm²"], "about": "r²SCAN+rVV10, on the lowest structures that a search on learned potentials and DFT's relaxations found. A mean or a change counts from the starting surface. RPBE and rev-vdW-DF2 are single points on the r²SCAN+rVV10 structures and lattice, and of those only rev-vdW-DF2 has dispersion. The cell keeps the untreated lattice, so a modified layer can be strained. Energies have no zero-point, thermal or spin–orbit terms, and none is a barrier. These values haven't been checked against measurements. A rebuilt layer's shift of levels depends on the structure that its search ended in, which all the methods share. In 76 such layers a second search moved it by a mean 22% (0.24 eV) in r²SCAN+rVV10, and by up to 2 eV, with a change of sign. It moved 78 plain overlayers' shifts by a mean 4%, and seven of those by 0.05 to 0.5 eV."}, {"for": ["bare cubic TaN(100), at 2.6 per nm²"], "about": "r²SCAN+rVV10, on the lowest structures that a search on learned potentials and DFT's relaxations found. A mean or a change counts from the starting surface. RPBE and rev-vdW-DF2 are single points on the r²SCAN+rVV10 structures and lattice, and of those only rev-vdW-DF2 has dispersion. The cell keeps the untreated lattice, so a modified layer can be strained. Energies have no zero-point, thermal or spin–orbit terms, and none is a barrier. These values haven't been checked against measurements. "}], "members": [{"member": "bare HfN(100), at 2.5 per nm²", "note": "Its own record lists a doubt.", "r²SCAN+rVV10": 2.24, "RPBE": 2.27, "rev-vdW-DF2": 2.08}, {"member": "bare NbN(100), at 2.6 per nm²", "note": "Its own record lists a doubt.", "r²SCAN+rVV10": 3.22, "RPBE": 3.14, "rev-vdW-DF2": 2.95}, {"member": "bare TiN(100), at 2.8 per nm²", "r²SCAN+rVV10": 0.93, "RPBE": 0.96, "rev-vdW-DF2": 0.85}, {"member": "bare VN(100), at 3.0 per nm²", "note": "Its own record lists a doubt.", "r²SCAN+rVV10": 0.5, "RPBE": 0.42, "rev-vdW-DF2": 0.31}, {"member": "bare ZrN(100), at 2.4 per nm²", "r²SCAN+rVV10": 2.54, "RPBE": 2.53, "rev-vdW-DF2": 2.33}, {"member": "bare cubic TaN(100), at 2.6 per nm²", "note": "Its own record lists a doubt.", "r²SCAN+rVV10": 2.27, "RPBE": 2.19, "rev-vdW-DF2": 2.04}], "agreement": {"margin": 0.03, "all methods": {"on_each_member's_sign": {"agree": 6, "disagree": 0}, "on_each_pair's_order": {"agree": 14, "disagree": 0, "too_close_to_tell": 1}}, "RPBE against r²SCAN+rVV10": {"on_each_member's_sign": {"agree": 6, "disagree": 0}, "on_each_pair's_order": {"agree": 14, "disagree": 0, "too_close_to_tell": 1}, "mean_difference": -0.0317, "mean_absolute_difference_as_percent_of_the_mean_size": 2.6, "mean_absolute_difference_in_changes_between_members_as_percent_of_their_mean_size": 5.1}, "rev-vdW-DF2 against r²SCAN+rVV10": {"on_each_member's_sign": {"agree": 6, "disagree": 0}, "on_each_pair's_order": {"agree": 14, "disagree": 0, "too_close_to_tell": 1}, "mean_difference": -0.19, "mean_absolute_difference_as_percent_of_the_mean_size": 9.7, "mean_absolute_difference_in_changes_between_members_as_percent_of_their_mean_size": 6.4}}}]}